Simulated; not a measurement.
{"formula": "KNpF8", "space_group": "P4/nmm", "property": "orbital make-up of the electronic states", "method": {"name": "r²SCAN, with Löwdin's projections of the states", "program": "our DFT code", "known_error": "In our tests on 61 crystals, our DFT code and VASP agreed within 0.05 eV on a centre and 1 point on a share nine times in ten, but another choice of orbitals often changes a share by 10 to 60% of itself, and typically moves a centre by 0.1 eV, or by 0.3 for an early metal's d and 0.7 for a metal's p."}, "notes": ["Our DFT code projects the states on free atoms' orbitals, made orthogonal by Löwdin's method, and our own script averages over energy, so counts and shares are approximate.", "A shell's centre is the mean energy of the middle 80% of its filled states, over all its element's atoms, and its marks are the means around their 10% and 90% points. Its count includes its share of the bonds, so a formally empty shell has one too.", "What a shell has below the lowest energy that is counted, as in the 2s bands of N, O and F, is left out, so its count can be short.", "Energies are from the valence-band top, and states are counted down to −12 eV, or −17 for K 3p. A shell may have gaps between its marks, so its centre is a mean and needn't be a level. Weight in a distant band can pull a mark far out, and the centre too.", "In reality the 5f states of Np are much changed by spin–orbit coupling and by correlation, which are left out, so their figures are only a rough guide.", "The shares of the highest filled and the lowest empty state are means over any states that are degenerate with them. Those within 0.3 eV can differ, since a flatter band nearby can outweigh that state.", "The rest of the states lies in shells that aren't named, such as most elements' outer s, or in no orbital, as between the atoms. Most metals' empty p shells aren't projected on, so their neighbours' counts and shares take in part of that weight.", "The d shell of Np is wide enough to take in part of the neighbours' states, so its weight in the filled states can be too high.", "The remaining notes are on the crystal's structure and ground state.", "Where empty 5f levels set the gap, that in r²SCAN can be far narrower than a hybrid functional's, and we haven't tested it against measurement.", "With spin–orbit coupling a gap in r²SCAN is usually too narrow, so it needn't be nearer the real one than the gap without."], "values": {"filled_shells": {"K 3p": {"electrons_per_atom": 6.0, "centre_eV": -8.91, "lower_mark_eV": -9.0, "upper_mark_eV": -8.9}, "Np 6d": {"electrons_per_atom": 1.3, "centre_eV": -3.13, "lower_mark_eV": -3.5, "upper_mark_eV": -2.5}, "Np 5f": {"electrons_per_atom": 3.2, "centre_eV": -2.19, "lower_mark_eV": -2.9, "upper_mark_eV": -1.0}, "F 2p": {"electrons_per_atom": 5.3, "centre_eV": -1.6, "lower_mark_eV": -3.2, "upper_mark_eV": -0.3}}, "shares_within_0.3_eV_of_the_valence_band_top_percent": {"F 2p": 94, "Np 5f": 2, "the rest": 4}, "shares_within_0.3_eV_of_the_conduction_band_bottom_percent": {"Np 5f": 77, "F 2p": 21, "the rest": 2}, "shares_of_the_highest_filled_state_percent": {"F 2p": 100}, "shares_of_the_lowest_empty_state_percent": {"Np 5f": 80, "F 2p": 18, "the rest": 2}}, "structure": {"origin_choice": 2, "cell": {"a": 7.464, "c": 5.251}, "sites": [["K", "2a", 0.75, 0.25, 0], ["Np", "2c", 0.25, 0.25, 0.4091], ["F", "8i", 0.25, 0.0187, 0.6233], ["F", "8j", 0.0885, 0.0885, 0.185]], "relaxed_in": "r²SCAN", "starting_structure": "a guess, made by putting other elements into another crystal's structure, and relaxing or resizing it with learned potentials"}, "ground_state": {"method": "r²SCAN", "program": "our DFT code", "energy_above_hull_meV_per_atom": 5, "magnetic_order": "none"}, "notes_on_the_results": {"notes": ["The highest energy at which K 3p holds most of the states is −8.82 eV, and the next band begins 5.25 eV above that."]}, "run_times": {"this_property": ["Our DFT code, r²SCAN single point with density of states (20 atoms, 80 k-points, 704-point k-mesh for the density of states): 30 s on 16 vCPUs (Intel Xeon)."]}}